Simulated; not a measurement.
{"formula": "CrTa2Te6", "space_group": "P-1", "property": "magnetic ground state among collinear orders", "method": {"name": "r²SCAN+rVV10", "program": "dft", "known_error": "On metals of V to Ni other than oxides and halides in our tests, it told rightly whether a magnet has a net moment or is an antiferromagnet in 82 of 96, made strong magnets' net moments 14% too large on average, and gave moments to 13 of 22 that have no magnetic order. Its competing phases and elements may have used any of our builds. Put on one zero, their energies agreed within 0.13 meV per atom in nine of ten, but about one magnetic run in fifty ended in another state."}, "notes": ["The moments are spins alone, and a site's is that within a sphere whose radius is about 0.4 of its atom's shortest bond.", "A label such as Cr1 counts that element's sites, in the structure's order.", "The values with spin–orbit coupling rest on a further run, with no atom moved and the spins started along c. All the others leave it out.", "Moments that are too large can reverse the polarisation's sign, as they do in iron.", "In our tests, without rVV10, r²SCAN made most magnetic metals' net moments too large, a few by over half. A weak moment can be several times too large, and even a large one may not be real."], "caution": "Some of these results are doubtful; see the notes after them.", "values": {"magnetic_order": "ferrimagnetic", "kind_of_order_is_decided_in_this_method": false, "net_moment_μB_per_formula_unit": 0.51, "magnetisation_T": 0.023, "site_moments_μB": {"Cr1": 3.01, "Cr2": -2.95, "Ta3": 0.28, "Ta1": 0.03, "Ta4": 0.25, "Ta2": 0.04, "Te8": -0.04, "Te10": -0.04, "Te5": 0.03, "Te12": 0.03, "Te3": -0.09, "Te2": 0.09}, "spin_polarisation_at_fermi_level_percent": -35, "with_spin_orbit": {"sizes_of_spin_moments_μB": {"Cr": 2.99, "Ta": {"from": 0.04, "to": 0.28}}, "net_spin_moment_μB_per_formula_unit": 0.52}, "without_it_on_the_same_k_points": {"sizes_of_spin_moments_μB": {"Cr": 2.98, "Ta": {"from": 0.04, "to": 0.29}}, "net_spin_moment_μB_per_formula_unit": 0.54}, "list_of_orders_from_another_structure_or_filling": [{"order": "spins opposed in none of the Cr–Cr pairs at 3.73 Å and all at 8.20 Å", "energy_meV_per_magnetic_atom": -3.0}, {"order": "the ground state's order (spins opposed in half of the Cr–Cr pairs at 3.73 Å and all at 8.20 Å)", "energy_meV_per_magnetic_atom": -0.9}, {"order": "parallel spins", "energy_meV_per_magnetic_atom": 0}, {"order": "spins opposed in half of the Cr–Cr pairs at 3.73 Å and none at 8.20 Å", "energy_meV_per_magnetic_atom": 3.2}, {"order": "spins opposed in all of the Cr–Cr pairs at 3.73 Å and none at 8.20 Å", "energy_meV_per_magnetic_atom": 10.3}]}, "structure": {"cell": {"a": 8.954, "b": 11.057, "c": 11.108, "alpha": 84.6, "beta": 83.78, "gamma": 67.06}, "sites": [["Cr", "2i", 0.0019, 0.3677, 0.1284], ["Cr", "2i", 0.0084, 0.8667, 0.6272], ["Ta", "2i", 0.3159, 0.0503, 0.1317], ["Ta", "2i", 0.3254, 0.5485, 0.6224], ["Ta", "2i", 0.3507, 0.7726, 0.3739], ["Ta", "2i", 0.3551, 0.2843, 0.8548], ["Te", "2i", 0.0013, 0.3776, 0.3744], ["Te", "2i", 0.0036, 0.8838, 0.3832], ["Te", "2i", 0.0073, 0.3842, 0.8828], ["Te", "2i", 0.0076, 0.8768, 0.8746], ["Te", "2i", 0.3208, 0.0416, 0.3787], ["Te", "2i", 0.3212, 0.7893, 0.1237], ["Te", "2i", 0.3228, 0.2894, 0.6134], ["Te", "2i", 0.3269, 0.5444, 0.8737], ["Te", "2i", 0.3279, 0.537, 0.3703], ["Te", "2i", 0.333, 0.292, 0.1161], ["Te", "2i", 0.3372, 0.0409, 0.8741], ["Te", "2i", 0.3389, 0.7912, 0.6258]], "relaxed_in": "r²SCAN+rVV10", "starting_structure": "a guess, made by putting other elements into another crystal's structure, and relaxing or resizing it with learned potentials"}, "ground_state": {"method": "r²SCAN+rVV10", "program": "dft", "energy_above_hull_meV_per_atom": 32}, "notes_on_the_results": {"notes": ["By their coarse meshes of k-points, the list's energies can be several meV off.", "The runs in the list of orders had another structure, spin state or filling of the orbitals than the ground state, so their energies don't measure the coupling of its spins.", "The polarisation is averaged over about 0.1 eV, and is negative since it favours the minority spin.", "The crystal's relaxation began in space group C2/m with 9 atoms in the primitive cell, and didn't keep that symmetry.", "The magnetic order is undecided, since the order that was lowest in rougher runs has no final run on this structure. The values are for the lowest that has one. Spins are opposed in all of the Cr1–Cr2 pairs at 3.59 Å and in none of the Cr2–Cr2 pairs at 3.86 Å.", "This is the lowest state found from ten collinear starts. The list's distances and energies, per Cr, are from rougher runs with fewer k-points, on the structure to which parallel spins first relaxed. With the two compared states relaxed and with the full k-points, this state lies 18.1 meV per Cr below parallel spins. The order that is lowest in the list ends 39 meV per Cr above this one. It seems to lack the change of structure that this one has. So that difference may be no coupling of the spins, and the pattern of the opposed spins is in doubt. The list leaves out further states, from +10.9 up.", "This order ends lower than in the list, after a relaxation that shifts atoms by up to 0.27 Å.", "Parallel spins gain 26 meV per Cr by a distortion that changes the crystal's symmetry, to which an opposed order led, and the comparison allows for that."]}}